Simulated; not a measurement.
{"film": "amorphous InGaZnO₄", "defect": "one H in an oxygen vacancy", "series": "Single H atoms in oxygen vacancies in amorphous InGaZnO₄, from site to site", "method": "Plane-wave PAW DFT in our DFT code, at the one k-point (¼, ¼, ¼) and at the film's own fixed lattice. r²SCAN found the structures, with the middle of a smooth cutoff at 330 eV in the searches and then at 540 eV. HSE06, DD-PBE0 and HISS are single points at those structures, at 510 eV. DD-PBE0 has 1/ε∞ = 0.276 of exact exchange, by the film's calculated ε∞, and HISS is a double range-separated hybrid. An even number of electrons was relaxed without spin, and then tested for a lower magnetic state in r²SCAN, but in the hybrids only at saddles with a narrow gap. \"HSE06, relaxed\" is no single point, but has each structure converged again in HSE06. At each charge DFT relaxed starting structures about the site, and for a full shell that stayed there a learned potential proposed more. The lowest form at the site was taken, which needn't be the lowest in the cell. Where hops were searched, it then settled, step by step, into any lower minimum that it reaches with its electrons kept, either over less than 0.2 eV or, if that minimum is no hop away, by a way no higher than its lowest hop. Values are for the settled form unless they say otherwise. Only forms with the H on metal were searched, and a hydroxyl beside trapped electrons may lie lower. Further electrons count as the defect's if a metal within 4.2 Å of the H has a good share of them, so their trap may be a new bond beside it. Some starts at −1 moved metals or an O by 1 to 3 Å to make room for one, and how fast such a form arises is unknown. The learned potential followed up only the first round of those starts, and only where that gave a new or lower form. A hop moves an O or H by over 1.5 Å to another site, or changes what an H is bonded to. It keeps any trapped electrons at every minimum and saddle on its way, and in r²SCAN has a barrier back of at least 0.15 eV. Its barrier is r²SCAN's highest saddle over the start, with no zero-point energy or correction for images. Where it has several, those within 0.1 eV of that one were tested too, and some lower ones, as where its prefactor is large. Its rate adds the waiting time over any of them that lengthens the wait by a quarter or more in some method. An untested one may still be the slowest. A rate is along that one way, and counts no time in any minimum but the start. A hop's end may fall further. A single hop may be undone, so these aren't the activation energies of diffusion. Climbing-image nudged elastic bands (NEBs) ran towards the likeliest neighbouring minima. A saddle was sought at each hump, and any that converged was relaxed down both sides, until saddles, or NEBs with no hump, joined the two ends, or a few rounds had run. The lowest hops found are given, with each sort of end in turn. Rates are from harmonic transition-state theory with quantum modes and no thermal expansion, times Skodje and Truhlar's tunnelling factor for a parabolic barrier. A prefactor is one saddle's rate divided by exp(−barrier/kT), so it includes the zero-point energy, which the barrier leaves out. Every method's rate has r²SCAN's prefactor, in which any other mode within 15 cm⁻¹ of zero counts as 15. The modes are the whole cell's, at the lower cutoff. Structures and charges are r²SCAN's. In, Ga and Zn count as bonded to O within 2.65, 2.35 and 2.5 Å, and to H within 2.45, 2.2 and 2.25. A bond to O is broken or made if it passes that by 0.15 Å on both sides. Coordinates are in Å from the O, the vacant site, the H or the middle of two H.", "film's_making": "The film is modelled by 8 cubic, periodic and stoichiometric cells of 168 atoms, with no surface and no hydrogen of their own. A learned potential cooled each from a melt, at 10 K/ps from 1,900 to 700 K, at no pressure. r²SCAN relaxed the cells to zero pressure, though a cube keeps a shear stress of about 1 GPa, and aged them: it put a vacancy (neutral, and +2) or a proton at each O, or a hydride beside each metal atom, relaxed, undid that and relaxed again, and kept any form that was over 0.04 eV lower with no O–O or metal–metal bond. A wider search can still find lower ones. A sputtered or ALD film isn't made so, and its structure may differ.", "known_errors": "At 34 sites r²SCAN's search was repeated with twice the effort and another seed. Of their 50 lowest barriers, 37 stayed within 0.05 eV. The rest moved by a median of 24%, and three several-fold, mostly as the defect began in another form. At the full cutoff and with opposite finite differences, 12 hops' r²SCAN prefactors moved by 0.08 of a decade (root mean square; 20%), but the harmonic approximation itself wasn't tested. Converged again in cells eight times as large, in r²SCAN at the lower cutoff, 61 barriers moved by 0.10 eV (root mean square; 12% of their mean), and most where the defect rearranges the film widely. Nine more had saddles whose filled level lay over r²SCAN's conduction edge or within 0.3 eV of it, and at least four of those ionised. Even with their electrons kept at the defect, the nine fell by 25% on average (17% in HSE06 at those structures), and two by over 75%. At the same structures, 31 r²SCAN barriers differed in VASP by 0.05 eV (root mean square; 6%). Against the RPA at the same structures, 36 barriers of defects with H were on average 12% lower in r²SCAN, and 7 to 8% in HSE06 and DD-PBE0, while HISS's scattered by 12%. For 24 of bare vacancies, the root mean square difference was 5% in HSE06 and DD-PBE0, 10% in r²SCAN and 14% in HISS.", "lab_check": "We found no measured barrier or rate that is known to be this defect's, so these values are unchecked. Models of films' anneals and transistors' drift that were built on like calculations have missed their tests against measurements.", "cell": {"atoms": "In24 Ga24 Zn24 O96", "side_Å": 12.85, "film's_density_g/cm³": 5.84}, "site": "cell 7, site 126 (In3Ga), an O that was chosen at random, apart from its cell's others", "charges": [{"charge": "+1", "start": {"vacant_O_site_in_the_perfect_film": {"its_metals_(and_how_many_O_each_has)": "Ga at 1.99 Å (5 O), In at 2.14 Å (6 O), In at 2.23 Å (6 O), In at 2.35 Å (6 O)", "Bader_charge_e": -1.3, "electron's_potential_energy_over_the_mean_at_O_eV": 0.44}, "hydrogen_is": "H on metal", "hydrogen": [{"nearest_O_Å": 2.559, "its_metals": "In at 1.92 Å (5 O), In at 1.98 Å (5 O)", "Bader_charge_e": -0.47}]}, "search": "60 relaxations at neighbouring places, 18 NEBs and 25 saddles", "ionising": "It can give electrons to the conduction band, as it becomes a hydroxyl. In r²SCAN the lowest such way found has its top 1.33 eV over the start. That is only an upper bound, and has no rate, since the band lies well over its true edge at this k-point.", "hops": [{"hop": "from H on metal to a hydroxyl", "saddles_on_the_way": 3, "H_moves_Å": [2.51], "film's_change": {"furthest_move": "O by 0.87 Å", "move_over_0.5_Å": "4 O, 1 In and 1 Zn", "bonds_broken": "5 In–O, 1 Ga–O and 1 Zn–O", "bonds_made": "1 In–O, 1 Ga–O and 2 Zn–O"}, "saddle": {"its_unstable_mode_moves_most": "H", "hydrogen": [{"nearest_O_Å": 1.428, "next_O_Å": 2.78, "between_those_O_Å": 2.98, "nearest_O's_metals": "Zn at 1.93 Å (4 O), In at 2.10 Å (5 O), Zn at 2.10 Å (5 O)", "its_metals": "In at 1.91 Å (4 O), In at 2.26 Å (5 O)", "Bader_charge_e": -0.01}], "atoms_within_3.5_Å_of_the_moving_H_xyz": "H 0.00 0.00 0.00; O -0.45 -1.13 -0.75; In 0.54 1.76 0.50; In -2.22 -0.41 0.13; Zn 0.31 -0.58 -2.44; O 0.67 -1.92 1.89; O -2.21 1.58 -0.74; O 1.77 0.85 2.26; O 2.56 1.62 -0.10; O 0.45 2.48 -1.84; Ga 0.73 -0.47 3.06; Ga -1.27 2.02 -2.26; In 2.14 -2.56 0.51; O -2.26 -1.77 1.85; Zn -0.49 -3.09 -1.51", "imaginary_wavenumber_cm⁻¹": 1018}, "end": {"hydrogen_is": "a hydroxyl", "hydrogen": [{"nearest_O_Å": 0.975, "next_O_Å": 1.94, "between_those_O_Å": 2.84, "nearest_O's_metals": "Zn at 1.96 Å (4 O), Zn at 2.12 Å (5 O), In at 2.21 Å (5 O)", "Bader_charge_e": 0.58}], "trapped_electrons": {"of_the_highest_filled_level": "In with 3 O has 28% (and gains 0.82 e), In with 5 O has 10% (and gains 0.27 e)", "closest_of_those_metals": "In–In at 3.07 Å, against 3.66 in the perfect film"}}, "end_over_the_start_eV": {"r²SCAN": 0.29, "HSE06": 0.13, "DD-PBE0": 0.14, "HISS": 0.2}, "barrier_eV": {"r²SCAN": 1.3, "HSE06": 1.23, "DD-PBE0": 1.25, "HISS": 1.29, "HSE06, relaxed": 1.2}, "barrier's_range_across_methods": {"eV": 0.1, "percent_of_their_mean": 8}, "zero-point_change_eV": -0.03, "rates": {"100 °C": {"prefactor_THz": 330.0, "log10_of_the_rate_per_second": {"r²SCAN": -3.0, "HSE06": -2.1, "DD-PBE0": -2.3, "HISS": -2.9, "HSE06, relaxed": -1.7}, "range_in_decades": 1.3, "H's_rate_over_D's": 2.6}, "250 °C": {"prefactor_THz": 210.0, "log10_of_the_rate_per_second": {"r²SCAN": 1.8, "HSE06": 2.5, "DD-PBE0": 2.3, "HISS": 1.9, "HSE06, relaxed": 2.7}, "range_in_decades": 0.9, "H's_rate_over_D's": 1.9}, "400 °C": {"prefactor_THz": 170.0, "log10_of_the_rate_per_second": {"r²SCAN": 4.5, "HSE06": 5.0, "DD-PBE0": 4.9, "HISS": 4.6, "HSE06, relaxed": 5.2}, "range_in_decades": 0.7, "H's_rate_over_D's": 1.6}}, "notes": ["At the end, relaxing in HSE06 led to another structure, with a move of 0.8 Å, so that has no value."]}, {"hop": "H moves among the metals", "saddles_on_the_way": 3, "H_moves_Å": [3.6], "film's_change": {"furthest_move": "In by 0.91 Å", "move_over_0.5_Å": "1 In, 6 O and 2 Zn", "bonds_broken": "3 In–O and 3 Zn–O", "bonds_made": "4 In–O, 1 Ga–O and 2 Zn–O"}, "saddle": {"its_unstable_mode_moves_most": "H", "hydrogen": [{"nearest_O_Å": 2.25, "its_metals": "In at 1.70 Å (4 O)", "Bader_charge_e": -0.31}], "atoms_within_3.5_Å_of_the_moving_H_xyz": "H 0.00 0.00 0.00; In 1.64 -0.42 0.13; O -1.34 -1.64 -0.76; O -1.94 0.79 1.00; Ga -0.33 -1.12 -2.21; O 1.04 0.50 2.22; O 1.46 -0.64 -2.06; Ga -0.74 0.87 2.46; Ga -2.72 -0.82 0.24; O -1.06 0.34 -3.01; O 2.94 1.29 0.16; Zn -0.54 2.23 -2.49; Ga -2.46 2.43 0.25; O 0.78 3.13 -1.33", "imaginary_wavenumber_cm⁻¹": 202}, "end": {"hydrogen_is": "H on metal", "hydrogen": [{"nearest_O_Å": 2.569, "its_metals": "In at 1.83 Å (4 O), Zn at 2.07 Å (4 O)", "Bader_charge_e": -0.43}]}, "end_over_the_start_eV": {"r²SCAN": 1.38, "HSE06": 1.4, "DD-PBE0": 1.42, "HISS": 1.51, "HSE06, relaxed": 1.34}, "barrier_eV": {"r²SCAN": 1.57, "HSE06": 1.45, "DD-PBE0": 1.44, "HISS": 1.4, "HSE06, relaxed": 1.46}, "barrier's_range_across_methods": {"eV": 0.17, "percent_of_their_mean": 12}, "zero-point_change_eV": 0.05, "rates": {"100 °C": {"prefactor_THz": 1.7, "log10_of_the_rate_per_second": {"r²SCAN": -9.0, "HSE06": -7.4, "DD-PBE0": -7.3, "HISS": -6.6, "HSE06, relaxed": -7.5}, "range_in_decades": 2.3, "H's_rate_over_D's": 1.0}, "250 °C": {"prefactor_THz": 2.5, "log10_of_the_rate_per_second": {"r²SCAN": -2.7, "HSE06": -1.6, "DD-PBE0": -1.5, "HISS": -1.0, "HSE06, relaxed": -1.7}, "range_in_decades": 1.7, "H's_rate_over_D's": 1.1}, "400 °C": {"prefactor_THz": 3.1, "log10_of_the_rate_per_second": {"r²SCAN": 0.7, "HSE06": 1.6, "DD-PBE0": 1.7, "HISS": 2.0, "HSE06, relaxed": 1.6}, "range_in_decades": 1.3, "H's_rate_over_D's": 1.1}}, "notes": ["In DD-PBE0 and HISS there is little or no barrier back, so the end wouldn't last."]}, {"hop": "from H on metal to a hydroxyl", "saddles_on_the_way": 3, "H_moves_Å": [3.61], "film's_change": {"furthest_move": "O by 0.95 Å", "move_over_0.5_Å": "3 O, 1 Zn and 1 In", "bonds_broken": "5 In–O, 1 Ga–O and 1 Zn–O", "bonds_made": "1 In–O and 2 Zn–O"}, "saddle": {"its_unstable_mode_moves_most": "H", "hydrogen": [{"nearest_O_Å": 1.432, "next_O_Å": 2.64, "between_those_O_Å": 2.92, "nearest_O's_metals": "Ga at 1.81 Å (4 O), Zn at 1.91 Å (4 O), In at 2.47 Å (5 O)", "its_metals": "In at 1.81 Å (3 O), In at 2.10 Å (5 O)", "Bader_charge_e": -0.09}], "atoms_within_3.5_Å_of_the_moving_H_xyz": "H 0.00 0.00 0.00; O -0.38 -1.06 0.88; In 0.08 0.66 -1.68; In -0.85 1.31 1.40; Ga 1.07 -2.04 0.42; O 2.49 -0.82 0.35; O -2.06 1.73 -0.27; O 1.02 1.23 2.29; O 1.73 -0.40 -2.40; Ga 2.57 0.71 1.40; Zn -2.11 -1.60 1.51; O -1.68 0.01 -2.64; O 1.12 -2.89 -1.23; O -1.96 0.07 2.78; O -0.19 2.71 -2.19", "imaginary_wavenumber_cm⁻¹": 963}, "end": {"hydrogen_is": "a hydroxyl", "hydrogen": [{"nearest_O_Å": 1.024, "next_O_Å": 1.56, "between_those_O_Å": 2.55, "nearest_O's_metals": "Ga at 1.87 Å (4 O), Zn at 2.04 Å (4 O), In at 2.61 Å (5 O)", "Bader_charge_e": 0.63}], "trapped_electrons": {"of_the_highest_filled_level": "In with 3 O has 27% (and gains 0.88 e), In with 5 O has 5% (and gains 0.14 e)", "closest_of_those_metals": "In–In at 3.27 Å, against 3.66 in the perfect film"}}, "end_over_the_start_eV": {"r²SCAN": 0.75, "HSE06": 0.64, "DD-PBE0": 0.69, "HISS": 0.79, "HSE06, relaxed": 0.65}, "barrier_eV": {"r²SCAN": 2.04, "HSE06": 2.05, "DD-PBE0": 2.1, "HISS": 2.26, "HSE06, relaxed": 2.05}, "barrier's_range_across_methods": {"eV": 0.23, "percent_of_their_mean": 11}, "zero-point_change_eV": -0.05, "rates": {"100 °C": {"prefactor_THz": 62.0, "log10_of_the_rate_per_second": {"r²SCAN": -13.7, "HSE06": -13.9, "DD-PBE0": -14.5, "HISS": -16.8, "HSE06, relaxed": -13.9}, "range_in_decades": 3.1, "H's_rate_over_D's": 2.1}, "250 °C": {"prefactor_THz": 37.0, "log10_of_the_rate_per_second": {"r²SCAN": -6.0, "HSE06": -6.2, "DD-PBE0": -6.6, "HISS": -8.2, "HSE06, relaxed": -6.2}, "range_in_decades": 2.2, "H's_rate_over_D's": 1.7}, "400 °C": {"prefactor_THz": 31.0, "log10_of_the_rate_per_second": {"r²SCAN": -1.8, "HSE06": -1.9, "DD-PBE0": -2.2, "HISS": -3.5, "HSE06, relaxed": -1.9}, "range_in_decades": 1.7, "H's_rate_over_D's": 1.6}}}]}], "note_on_the_runs": "A run of rough relaxations has up to four, with the time of all and the steps of the longest.", "run_times": ["rough r²SCAN relaxations of a search, in our DFT code, 23 runs (168 atoms): 328 to 579 s each on 8 vCPUs (AMD EPYC).", "rough r²SCAN bands, with their saddles and descents, in our DFT code, 18 runs (168 atoms): 220 to 2,511 s each on 8 vCPUs (AMD EPYC).", "r²SCAN saddle search and single point, in our DFT code, 4 runs (168 atoms): 229 to 286 s each on 8 vCPUs (AMD EPYC).", "single points in HSE06, DD-PBE0, HISS, with the search for lower states, in our DFT code, 6 runs (168 atoms): 38 to 48 s each on one H200.", "HSE06 saddle search and single point, in our DFT code, 3 runs (168 atoms): 28 to 60 s each on one H200.", "r²SCAN relaxation and single point, in our DFT code, 3 runs (168 atoms): 196 to 307 s each on 8 vCPUs (AMD EPYC).", "HSE06 relaxation and single point, in our DFT code, 3 runs (168 atoms): 26 to 31 s each on one H200.", "the whole cell's rough r²SCAN force constants, by finite differences, in our DFT code, 4 runs (168 atoms): 149 to 202 s each on one H200."]}